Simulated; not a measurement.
{"formula": "Na4MnGe2Se6", "space_group": "C2", "property": "magnetic ground state among collinear orders", "method": {"name": "r²SCAN", "program": "dft", "known_error": "On insulators without a U in our tests, it told rightly whether a magnet has a net moment or is an antiferromagnet in 124 of 135, missed measured ordered moments by 0.4 μB on average, and gave an order to 9 of 22 that really have none. Its competing phases and elements may have used any of our builds. Put on one zero, their energies agreed within 0.13 meV per atom in nine of ten, but about one magnetic run in fifty ended in another state."}, "notes": ["The moments are spins alone, and a site's is that within a sphere whose radius is about 0.4 of its atom's shortest bond."], "caution": "Some of these results are doubtful; see the notes after them.", "values": {"magnetic_order": "antiferromagnetic", "kind_of_order_is_decided_in_this_method": true, "net_moment_μB_per_formula_unit": 0.0, "site_moments_μB": {"Mn": [4.5, -4.5]}, "list_of_orders": [{"order": "spins opposed in all of the Mn–Mn pairs at 7.10 Å and half at 7.12 Å", "energy_meV_per_magnetic_atom": -1.4}, {"order": "the ground state's order (spins opposed in none of the Mn–Mn pairs at 7.10 Å and half at 7.12 Å)", "energy_meV_per_magnetic_atom": -1.4}, {"order": "spins opposed in all of the Mn–Mn pairs at 7.10 Å and none at 7.12 Å", "energy_meV_per_magnetic_atom": -0.8}, {"order": "spins opposed in all of the Mn–Mn pairs at 7.10 Å and all at 7.12 Å", "energy_meV_per_magnetic_atom": -0.4}, {"order": "parallel spins", "energy_meV_per_magnetic_atom": 0}]}, "structure": {"cell": {"a": 7.733, "b": 11.965, "c": 7.097, "beta": 106.82}, "sites": [["Na", "2a", 0, 0, 0], ["Na", "2a", 0, 0.3099, 0], ["Na", "2a", 0, 0.6755, 0], ["Na", "2b", 0, 0.8466, 0.5], ["Mn", "2b", 0, 0.4846, 0.5], ["Ge", "4c", 0.1629, 0.1617, 0.5562], ["Se", "4c", 0.2246, 0.5037, 0.2511], ["Se", "4c", 0.2282, 0.65, 0.7205], ["Se", "4c", 0.2316, 0.3322, 0.734]], "relaxed_in": "r²SCAN", "starting_structure": "a guess, made by putting other elements into another crystal's structure, and relaxing or resizing it with learned potentials"}, "ground_state": {"method": "r²SCAN", "program": "dft", "energy_above_hull_meV_per_atom": 2}, "notes_on_the_results": {"notes": ["By their coarse meshes of k-points, the list's energies can be several meV off.", "Spins are parallel out to 7.10 Å, and opposed in half of the Mn–Mn pairs at 7.12 Å and in all at 7.73 Å. The spins form alternating (110) layers, 6.3 Å apart. With its spins parallel, the net moment is 5.00 μB per formula unit, which counts the spin outside the spheres too. The spins lie 7.1 Å or more apart and hardly couple, so they would be paramagnetic at all but the lowest temperatures.", "This is the lowest state found from six collinear starts. The list's distances and energies, per Mn, are from rougher runs with fewer k-points, on the structure relaxed from parallel spins. With the full k-points, and relaxed only where that promised a gain, this state lies 1.3 meV per Mn below parallel spins. Relaxing this order promised next to no gain, so its structure is the one to which the parallel start relaxed. The order that is lowest in the list ends 0.3 meV per Mn above this one. The list leaves out further states, from −0.3 up.", "Without a U, the gap in r²SCAN of a compound with moments on an open d shell can be several times too narrow."]}}